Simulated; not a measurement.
{"material": "P-3m1 Nd₂O₂S(0001) on P4₂/nmc HfO₂(100)", "family": "junctions of semiconductors and insulators", "design": {"substrate": "HfO2 P4_2/nmc", "film": "Nd2O2S", "fit": 1}, "method": "One abrupt interface between two stoichiometric slabs in vacuum, at 0 K, with the film strained to the substrate. Indices are on the axes of each space group's standard setting. Each crystal was relaxed beforehand in r²SCAN+rVV10 in VASP. The learned potential PET-MAD ranked its faces and endings, and with D3 chose the arrangement, and but for magnetic metals and some other magnets set the film's thinning and inner displacements and each slab's far face, which DFT holds as they are. r²SCAN+rVV10 in our DFT code (PAW, 480 eV, dipole correction) relaxed up to 6 Å on each side of the interface, and the same atoms of each slab alone, for up to three pairs of endings. The values are those of the pair with the highest work of separation less the cost of its two cuts, which is the potential's less what the bare slabs gain in DFT. Band edges are those of the unstrained bulk crystals in HSE06, plus any spin–orbit shift from r²SCAN in VASP, lined up by the atoms' potentials in each slab's middle, and followed to the interface along any field there.", "check_against_measurements": {"summary": "The valence offsets were compared with published measurements on 103 pairs, whatever face was measured, and the conduction offsets on 40, many of them derived from measured gaps. They were 0.91 and 0.93 eV off (root mean square). Half of the valence offsets were within 0.38 eV, but 19 missed by over 1 eV, and the worst by 3.9 eV. Sorted afterwards, those with a face that is said to be made neutral by a partly filled plane, or with a warning of a field, did no better than predicting no change, and those with a gap of over 6 eV were about 1.2 eV off. The work and the dipole are unchecked. About a fifth of the library was added after this comparison: most of its magnets, ordered alloys and semimetals, every crystal of over 24 atoms, and those with Pr, Nd or a noble gas.", "properties": {"valence offset": {"bar": "missed, with a mean error in a change of 0.92 eV, against a bar of 0.35 and 1.76 for predicting no change", "least_change_taken_as_resolved": "0.95 eV"}, "conduction offset": {"bar": "missed, with a mean error in a change of 0.70 eV, against a bar of 0.35 and 1.42 for predicting no change", "least_change_taken_as_resolved": "0.95 eV"}}}, "warnings": ["The 4f electrons of Nd are held in the core, as for a trivalent atom, by pslibrary's PAW files with an added f projector that was set by agreement with VASP.", "In real Nd₂O₂S, 4f levels can lie inside this gap, which may then be narrower by half an eV or more, and neither code has them.", "Nothing tests how far the two crystals would react in time, or whether this interface could be grown. Other faces, endings or oxygen contents can give very different values."], "substrate": {"formula": "HfO2", "space_group": "P4_2/nmc", "lattice_lengths_A": [3.564, 3.564, 5.152], "face": "(100)", "cells_in_the_ending": 1, "outer_planes_before_relaxing": "HfO₂, HfO₂ at 1.8 Å", "on_the_relaxed_bare_face": "each element's outermost atom lies at a depth of 0.0 Å for O and 0.3 Å for Hf", "hse06_gap_eV": 6.3, "r2scan_rvv10_gap_without_spin_orbit_coupling_eV": 5.16, "spin_orbit_coupling_included": true, "bare_ionisation_energy_eV": 7.18, "bare_electron_affinity_eV": 0.88}, "film": {"formula": "Nd2O2S", "space_group": "P-3m1", "lattice_lengths_A": [3.958, 3.958, 6.808], "face": "(0001)", "cells_in_the_ending": 1, "outer_planes_before_relaxing": "O, Nd at 0.6 Å, S at 2.5 Å", "on_the_relaxed_bare_face": "each element's outermost atom lies at a depth of 0.0 Å for O, 0.5 Å for Nd and 2.4 Å for S", "note": "The lattice lengths are the unstrained crystal's, and the bare levels the strained film's.", "hse06_gap_eV": 3.89, "r2scan_rvv10_gap_without_spin_orbit_coupling_eV": 3.18, "spin_orbit_coupling_included": true, "bare_ionisation_energy_eV": 5.5, "bare_electron_affinity_eV": 1.61}, "fit": "5 cells of Nd₂O₂S(0001) on 4 of HfO₂(100), with [1-100] along [010], in 73.5 Å² and 207 atoms; the film is strained by +4.2% and +4.0% in the plane and −3.8% along its normal", "values": {"valence_offset_eV": 1.08, "conduction_offset_eV": -1.33, "work_of_separation_J_per_m2": 2.31, "shortest_distance_across_A": 2.04, "interface_dipole_eV": -0.6, "alignment": "straddling (type I), with the lower conduction edge in Nd₂O₂S and the higher valence edge in Nd₂O₂S"}, "standard_errors": {}, "definitions": {"valence_offset_eV": "The film's valence edge less the substrate's.", "conduction_offset_eV": "The film's conduction edge less the substrate's.", "work_of_separation_J_per_m2": "The energy to part the interface into two relaxed slabs, with the film still strained.", "shortest_distance_across_A": "The shortest distance between an atom of the substrate and one of the film.", "interface_dipole_eV": "How far joining raises the film's levels against the substrate's, from where a common vacuum level puts them."}, "search": ["the learned potential PET-MAD, with D3's dispersion, relaxed 32 placings, and has a work of separation of 2.18 J/m² for this one", "HfO₂ ends, before relaxing and in one cell of its face, in HfO₂, HfO₂ at 1.8 Å", "Nd₂O₂S ends, before relaxing and in one cell of its face, in O, Nd at 0.6 Å, S at 2.5 Å", "the potential has no spin, and was given La in place of Nd"], "other_endings": [], "bonding": "shortest distance across 2.04 Å (O–Hf, the film's atom first); contacts within 1.17 times their covalent radii and 0.7 Å of both atoms' shortest: O–Hf 5.4 per nm² at 2.04–2.12 Å, Nd–O 8.2 per nm² at 2.36–2.57 Å", "structure": {"cell_A": [[-7.128, 0.0, 0.0], [-3.564, -10.305, 0.0], [0.0, 0.0, 51.84]], "symbols": "Hf O O Hf O O Hf O O Hf O O Hf O O Hf O O Hf O O Hf O O Hf O O Hf O O Hf O O Hf O O Hf O O Hf O O Hf O O Hf O O Hf O O Hf O O Hf O O Hf O O Hf O O Hf O O Hf O O Hf O O Hf O O Hf O O Hf O O Hf O O Hf O O Hf O O Hf O O Hf O O Hf O O Hf O O Hf O O Hf O O Hf O O Hf O O Hf O O Hf O O Hf O O Hf O O Hf O O Hf O O O Nd S Nd O O Nd S Nd O O Nd S Nd O O Nd S Nd O O Nd S Nd O O Nd S Nd O O Nd S Nd O O Nd S Nd O O Nd S Nd O O Nd S Nd O O Nd S Nd O O Nd S Nd O O Nd S Nd O O Nd S Nd O O Nd S Nd O", "substrate_atoms": 132, "positions_from_the_learned_potential_A": [[-7.13, -3.11, 7.07], [-5.35, -4.24, 6.73], [-5.35, -1.81, 6.79], [-5.35, -5.63, 8.33], [-7.13, -4.46, 8.58], [-7.13, -1.84, 8.63], [-7.13, -2.63, 10.56], [-5.35, -3.58, 10.55], [-5.35, -1.02, 10.39], [-5.35, -5.15, 12.23], [-7.13, -4.11, 12.23], [-7.13, -1.54, 12.23], [-7.13, -2.58, 14.01], [-5.35, -3.61, 14.01], [-5.35, -1.04, 14.01], [-5.35, -5.15, 15.8], [-7.13, -4.11, 15.8], [-7.13, -1.54, 15.8], [-7.13, -2.58, 17.58], [-5.35, -3.61, 17.58], [-5.35, -1.04, 17.58], [-5.35, -5.15, 19.36], [-7.13, -4.11, 19.36], [-7.13, -1.54, 19.36], [-7.13, -2.62, 21.06], [-5.35, -3.57, 21.05], [-5.29, -1.02, 21.17], [-5.31, -5.44, 23.2], [-7.09, -4.3, 23.07], [-7.18, -1.66, 22.85], [-7.08, -2.85, 24.55], [-5.27, -3.98, 24.93], [-5.45, -1.5, 24.68], [-3.56, -3.11, 7.07], [-1.78, -4.24, 6.73], [-1.78, -1.81, 6.79], [-8.91, -5.63, 8.33], [-3.56, -4.46, 8.58], [-3.57, -1.84, 8.63], [-3.56, -2.63, 10.56], [-1.78, -3.58, 10.55], [-1.78, -1.02, 10.39], [-1.78, -5.15, 12.23], [-3.56, -4.11, 12.23], [-3.56, -1.54, 12.23], [-3.56, -2.58, 14.01], [-1.78, -3.61, 14.01], [-1.78, -1.04, 14.01], [-1.78, -5.15, 15.8], [-3.56, -4.11, 15.8], [-3.56, -1.54, 15.8], [-3.56, -2.58, 17.58], [-1.78, -3.61, 17.58], [-1.78, -1.04, 17.58], [-1.78, -5.15, 19.36], [-3.56, -4.11, 19.36], [-3.56, -1.54, 19.36], [-3.56, -2.61, 21.08], [-1.78, -3.63, 21.18], [-1.83, -1.03, 21.13], [-8.96, -5.37, 23.08], [-3.62, -4.25, 22.95], [-3.49, -1.63, 22.97], [-3.57, -2.8, 24.59], [-1.87, -4.01, 24.8], [-1.6, -1.46, 24.8], [-7.13, -8.26, 7.07], [-5.35, -9.39, 6.73], [-5.35, -6.96, 6.79], [-1.78, -0.48, 8.33], [-7.13, -9.61, 8.58], [-7.13, -6.99, 8.63], [-7.13, -7.78, 10.56], [-5.35, -8.74, 10.55], [-5.35, -6.17, 10.39], [-1.78, 0.0, 12.23], [-7.13, -9.27, 12.23], [-7.13, -6.69, 12.23], [-7.13, -7.73, 14.01], [-5.35, -8.77, 14.01], [-5.35, -6.19, 14.01], [-1.78, 0.0, 15.8], [-7.13, -9.27, 15.8], [-7.13, -6.69, 15.8], [-7.13, -7.73, 17.58], [-5.35, -8.77, 17.58], [-5.35, -6.19, 17.58], [-1.78, 0.0, 19.36], [-7.13, -9.27, 19.36], [-7.13, -6.69, 19.36], [-7.12, -7.77, 21.1], [-5.32, -8.76, 21.15], [-5.37, -6.15, 21.19], [-1.77, -0.24, 23.08], [-7.15, -9.4, 22.89], [-7.13, -6.79, 22.97], [-7.08, -8.0, 24.57], [-5.42, -9.18, 24.73], [-5.27, -6.69, 24.87], [-3.56, -8.26, 7.07], [-8.91, -9.39, 6.73], [-8.91, -6.96, 6.79], [-5.35, -0.48, 8.33], [-3.56, -9.61, 8.58], [-3.57, -6.99, 8.63], [-3.56, -7.78, 10.56], [-8.91, -8.74, 10.55], [-8.91, -6.17, 10.39], [-5.35, 0.0, 12.23], [-3.56, -9.27, 12.23], [-3.56, -6.69, 12.23], [-3.56, -7.73, 14.01], [-8.91, -8.77, 14.01], [-8.91, -6.19, 14.01], [-5.35, 0.0, 15.8], [-3.56, -9.27, 15.8], [-3.56, -6.69, 15.8], [-3.56, -7.73, 17.58], [-8.91, -8.77, 17.58], [-8.91, -6.19, 17.58], [-5.35, 0.0, 19.36], [-3.56, -9.27, 19.36], [-3.56, -6.69, 19.36], [-3.56, -7.75, 21.07], [-8.92, -8.74, 21.08], [-8.91, -6.18, 21.17], [-5.32, -0.25, 23.08], [-3.51, -9.43, 23.03], [-3.58, -6.81, 22.92], [-3.54, -8.09, 24.58], [-8.78, -9.18, 24.86], [-9.03, -6.6, 24.78], [-5.06, -7.37, 45.11], [-3.87, -9.43, 44.57], [-2.68, -7.37, 42.63], [-5.06, -7.37, 40.7], [-3.87, -9.43, 40.08], [-5.05, -7.37, 38.34], [-3.86, -9.43, 37.77], [-2.68, -7.37, 35.94], [-5.05, -7.37, 34.1], [-3.87, -9.43, 33.53], [-5.05, -7.37, 31.79], [-3.86, -9.43, 31.16], [-2.62, -7.4, 29.31], [-5.11, -7.18, 27.47], [-3.56, -8.59, 26.58], [-8.62, -9.43, 45.11], [-3.87, -1.19, 44.57], [-6.25, -9.43, 42.63], [-8.63, -9.44, 40.7], [-3.87, -1.19, 40.08], [-8.62, -9.43, 38.34], [-3.86, -1.19, 37.77], [-6.24, -9.43, 35.94], [-8.62, -9.43, 34.1], [-3.87, -1.19, 33.53], [-8.62, -9.43, 31.79], [-3.86, -1.2, 31.16], [-6.24, -9.49, 29.16], [-8.7, -9.37, 27.3], [-3.54, -2.11, 26.53], [-5.06, -3.25, 45.11], [-3.87, -5.31, 44.57], [-2.68, -3.25, 42.63], [-5.06, -3.25, 40.7], [-3.87, -5.31, 40.08], [-5.05, -3.25, 38.34], [-3.86, -5.31, 37.77], [-2.68, -3.25, 35.94], [-5.05, -3.25, 34.1], [-3.87, -5.31, 33.53], [-5.05, -3.25, 31.79], [-3.84, -5.31, 31.16], [-2.63, -3.21, 29.31], [-5.12, -3.44, 27.52], [-3.82, -5.31, 27.08], [-1.5, -1.19, 45.11], [-7.44, -3.25, 44.57], [-6.25, -1.19, 42.63], [-1.5, -1.19, 40.7], [-7.43, -3.25, 40.08], [-1.49, -1.19, 38.34], [-7.43, -3.25, 37.77], [-6.24, -1.19, 35.94], [-1.49, -1.19, 34.1], [-7.43, -3.25, 33.53], [-1.49, -1.19, 31.79], [-7.46, -3.24, 31.16], [-6.25, -1.14, 29.18], [-1.56, -1.25, 27.2], [-7.32, -3.06, 26.64], [-8.62, -5.31, 45.11], [-7.44, -7.37, 44.57], [-6.25, -5.31, 42.63], [-8.63, -5.31, 40.7], [-7.43, -7.37, 40.08], [-8.62, -5.31, 38.34], [-7.43, -7.37, 37.77], [-6.24, -5.31, 35.94], [-8.62, -5.31, 34.1], [-7.43, -7.37, 33.53], [-8.62, -5.31, 31.79], [-7.45, -7.38, 31.17], [-6.39, -5.32, 29.31], [-8.76, -5.34, 26.85], [-7.32, -7.61, 26.62]], "relaxed_positions_A": [[-7.13, -3.11, 7.07], [-5.35, -4.24, 6.73], [-5.35, -1.81, 6.79], [-5.35, -5.63, 8.33], [-7.13, -4.46, 8.58], [-7.13, -1.84, 8.63], [-7.13, -2.63, 10.56], [-5.35, -3.58, 10.55], [-5.35, -1.02, 10.39], [-5.35, -5.15, 12.23], [-7.13, -4.11, 12.23], [-7.13, -1.54, 12.23], [-7.13, -2.58, 14.01], [-5.35, -3.61, 14.01], [-5.35, -1.04, 14.01], [-5.35, -5.15, 15.8], [-7.13, -4.11, 15.8], [-7.13, -1.54, 15.8], [-7.13, -2.58, 17.58], [-5.35, -3.61, 17.58], [-5.35, -1.04, 17.58], [-5.35, -5.15, 19.36], [-7.13, -4.11, 19.36], [-7.13, -1.54, 19.36], [-7.13, -2.62, 21.06], [-5.35, -3.57, 21.04], [-5.29, -1.03, 21.18], [-5.3, -5.44, 23.21], [-7.09, -4.3, 23.06], [-7.2, -1.66, 22.85], [-7.09, -2.86, 24.55], [-5.26, -3.99, 24.93], [-5.45, -1.52, 24.66], [-3.56, -3.11, 7.07], [-1.78, -4.24, 6.73], [-1.78, -1.81, 6.79], [-8.91, -5.63, 8.33], [-3.56, -4.46, 8.58], [-3.57, -1.84, 8.63], [-3.56, -2.63, 10.56], [-1.78, -3.58, 10.55], [-1.78, -1.02, 10.39], [-1.78, -5.15, 12.23], [-3.56, -4.11, 12.23], [-3.56, -1.54, 12.23], [-3.56, -2.58, 14.01], [-1.78, -3.61, 14.01], [-1.78, -1.04, 14.01], [-1.78, -5.15, 15.8], [-3.56, -4.11, 15.8], [-3.56, -1.54, 15.8], [-3.56, -2.58, 17.58], [-1.78, -3.61, 17.58], [-1.78, -1.04, 17.58], [-1.78, -5.15, 19.36], [-3.56, -4.11, 19.36], [-3.56, -1.54, 19.36], [-3.56, -2.61, 21.08], [-1.78, -3.63, 21.15], [-1.83, -1.03, 21.13], [-8.97, -5.37, 23.09], [-3.62, -4.25, 22.92], [-3.47, -1.62, 22.98], [-3.57, -2.79, 24.6], [-1.87, -4.01, 24.78], [-1.57, -1.45, 24.83], [-7.13, -8.26, 7.07], [-5.35, -9.39, 6.73], [-5.35, -6.96, 6.79], [-1.78, -0.48, 8.33], [-7.13, -9.61, 8.58], [-7.13, -6.99, 8.63], [-7.13, -7.78, 10.56], [-5.35, -8.74, 10.55], [-5.35, -6.17, 10.39], [-1.78, 0.0, 12.23], [-7.13, -9.27, 12.23], [-7.13, -6.69, 12.23], [-7.13, -7.73, 14.01], [-5.35, -8.77, 14.01], [-5.35, -6.19, 14.01], [-1.78, 0.0, 15.8], [-7.13, -9.27, 15.8], [-7.13, -6.69, 15.8], [-7.13, -7.73, 17.58], [-5.35, -8.77, 17.58], [-5.35, -6.19, 17.58], [-1.78, 0.0, 19.36], [-7.13, -9.27, 19.36], [-7.13, -6.69, 19.36], [-7.12, -7.78, 21.11], [-5.32, -8.76, 21.14], [-5.36, -6.15, 21.2], [-1.76, -0.24, 23.08], [-7.17, -9.39, 22.86], [-7.13, -6.78, 22.97], [-7.09, -7.99, 24.57], [-5.43, -9.17, 24.68], [-5.26, -6.71, 24.89], [-3.56, -8.26, 7.07], [-8.91, -9.39, 6.73], [-8.91, -6.96, 6.79], [-5.35, -0.48, 8.33], [-3.56, -9.61, 8.58], [-3.57, -6.99, 8.63], [-3.56, -7.78, 10.56], [-8.91, -8.74, 10.55], [-8.91, -6.17, 10.39], [-5.35, 0.0, 12.23], [-3.56, -9.27, 12.23], [-3.56, -6.69, 12.23], [-3.56, -7.73, 14.01], [-8.91, -8.77, 14.01], [-8.91, -6.19, 14.01], [-5.35, 0.0, 15.8], [-3.56, -9.27, 15.8], [-3.56, -6.69, 15.8], [-3.56, -7.73, 17.58], [-8.91, -8.77, 17.58], [-8.91, -6.19, 17.58], [-5.35, 0.0, 19.36], [-3.56, -9.27, 19.36], [-3.56, -6.69, 19.36], [-3.56, -7.74, 21.07], [-8.93, -8.73, 21.06], [-8.91, -6.18, 21.17], [-5.31, -0.26, 23.08], [-3.49, -9.43, 23.01], [-3.58, -6.82, 22.94], [-3.53, -8.11, 24.58], [-8.77, -9.19, 24.87], [-9.02, -6.61, 24.78], [-5.04, -7.38, 44.87], [-3.85, -9.45, 44.33], [-2.66, -7.38, 42.39], [-5.04, -7.39, 40.46], [-3.85, -9.44, 39.83], [-5.03, -7.38, 38.1], [-3.84, -9.44, 37.53], [-2.65, -7.38, 35.69], [-5.03, -7.38, 33.85], [-3.85, -9.44, 33.28], [-5.03, -7.38, 31.55], [-3.84, -9.43, 30.97], [-2.6, -7.39, 29.18], [-5.1, -7.18, 27.38], [-3.61, -8.68, 26.56], [-8.6, -9.45, 44.87], [-3.85, -1.2, 44.33], [-6.22, -9.44, 42.39], [-8.6, -9.45, 40.46], [-3.85, -1.2, 39.83], [-8.59, -9.44, 38.1], [-3.84, -1.2, 37.53], [-6.22, -9.45, 35.69], [-8.6, -9.44, 33.85], [-3.85, -1.2, 33.28], [-8.59, -9.44, 31.55], [-3.83, -1.21, 30.96], [-6.21, -9.51, 29.02], [-8.7, -9.31, 27.28], [-3.56, -2.06, 26.51], [-5.04, -3.26, 44.87], [-3.85, -5.32, 44.33], [-2.66, -3.26, 42.39], [-5.04, -3.26, 40.46], [-3.85, -5.32, 39.83], [-5.03, -3.26, 38.1], [-3.84, -5.32, 37.53], [-2.65, -3.26, 35.69], [-5.03, -3.26, 33.85], [-3.85, -5.32, 33.28], [-5.03, -3.26, 31.55], [-3.82, -5.32, 30.97], [-2.61, -3.23, 29.19], [-5.11, -3.46, 27.44], [-3.83, -5.31, 27.03], [-1.47, -1.2, 44.87], [-7.41, -3.26, 44.33], [-6.22, -1.2, 42.39], [-1.47, -1.2, 40.46], [-7.41, -3.26, 39.83], [-1.47, -1.2, 38.1], [-7.41, -3.26, 37.53], [-6.22, -1.2, 35.69], [-1.47, -1.2, 33.85], [-7.41, -3.26, 33.28], [-1.47, -1.2, 31.55], [-7.43, -3.26, 30.98], [-6.21, -1.14, 29.03], [-1.55, -1.32, 27.19], [-7.33, -3.15, 26.63], [-8.6, -5.32, 44.87], [-7.41, -7.38, 44.33], [-6.22, -5.32, 42.39], [-8.6, -5.32, 40.46], [-7.41, -7.38, 39.83], [-8.59, -5.32, 38.1], [-7.41, -7.38, 37.53], [-6.22, -5.32, 35.69], [-8.6, -5.32, 33.85], [-7.41, -7.38, 33.28], [-8.59, -5.32, 31.55], [-7.43, -7.39, 30.98], [-6.37, -5.33, 29.18], [-8.76, -5.34, 26.84], [-7.32, -7.55, 26.61]], "largest_force_eV_per_A": 0.034}, "run_times": ["structure search with the learned potential PET-MAD and D3 (207 atoms): 506 s on 16 vCPUs (AMD EPYC).", "r²SCAN+rVV10 potentials and edges of a bulk crystal in our DFT code, 2 runs (5 to 6 atoms): 4 to 6 s each on 16 vCPUs (AMD EPYC).", "HSE06 band edges of a bulk crystal in our DFT code (6 atoms): 7 s on 16 vCPUs (AMD EPYC).", "HSE06 band edges of a bulk crystal in our DFT code (5 atoms): 36 s on 16 vCPUs (AMD EPYC).", "r²SCAN+rVV10 relaxation of a slab in our DFT code, 3 runs (75 to 207 atoms): 81 to 1,867 s each on 16 vCPUs (AMD EPYC, Intel Xeon).", "r²SCAN+rVV10 single point of a slab in our DFT code, 3 runs (75 to 207 atoms): 24 to 471 s each on 16 vCPUs (AMD EPYC)."]}